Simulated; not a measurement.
{"formula": "Y2AtBr2", "space_group": "C2/m", "property": "orbital make-up of the electronic states", "method": {"name": "r²SCAN+rVV10, with Löwdin's projections of the states", "program": "our DFT code", "known_error": "In our tests on 61 crystals, our DFT code and VASP agreed within 0.05 eV on a centre and 1 point on a share nine times in ten, but another choice of orbitals often changes a share by 10 to 60% of itself, and typically moves a centre by 0.1 eV, or by 0.3 for an early metal's d and 0.7 for a metal's p."}, "notes": ["Our DFT code projects the states on free atoms' orbitals, made orthogonal by Löwdin's method, and our own script averages over energy, so counts and shares are approximate.", "A shell's centre is the mean energy of the middle 80% of its filled states, over all its element's atoms, and its marks are the means around their 10% and 90% points. Its count includes its share of the bonds, so a formally empty shell has one too.", "Energies are from the valence-band top, and states are counted down to −17 eV. A shell may have gaps between its marks, so its centre is a mean and needn't be a level. Weight in a distant band can pull a mark far out, and the centre too.", "The shares of the highest filled and the lowest empty state are means over any states that are degenerate with them. Those within 0.3 eV can differ, since a flatter band nearby can outweigh that state.", "The rest of the states lies in shells that aren't named, such as most elements' outer s, or in no orbital, as between the atoms. Most metals' empty p shells aren't projected on, so their neighbours' counts and shares take in part of that weight.", "The d shell of Y is wide enough to take in part of the neighbours' states, so its weight in the filled states can be too high.", "These states are calculated without spin–orbit coupling, which would split At 6p and Br 4p.", "The remaining notes are on the crystal's structure and ground state.", "Nearly all the compounds of At from which the hull is built are copies of like elements' compounds, so a missing competing phase is likelier than usual.", "Spin–orbit coupling, left out unless a result names it, is strong in At. In our r²SCAN tests it raised four astatides' formation energies by 0.2 eV per At atom, lowered KAtF₄'s by as much, and narrowed the astatides' gaps by up to 0.9 eV."], "caution": "The crystal's structure or ground state is in some doubt; see the notes after the results.", "structure": {"cell": {"a": 17.406, "b": 3.973, "c": 10.921, "beta": 120.79}, "sites": [["Y", "4i", 0.0772, 0, 0.4578], ["Y", "4i", 0.3668, 0, 0.2126], ["At", "4i", 0.4499, 0, 0.7885], ["Br", "4i", 0.1682, 0, 0.0122], ["Br", "4i", 0.2848, 0, 0.3834]], "relaxed_in": "r²SCAN+rVV10", "starting_structure": "a guess, made by putting other elements into another crystal's structure, with its cell estimated from like compounds, by learned potentials and a fit to DFT's volumes"}, "values": {"filled_shells": {"Y 4d": {"electrons_per_atom": 1.9, "centre_eV": -2.21, "lower_mark_eV": -7.3, "upper_mark_eV": -0.1}, "At 6p": {"electrons_per_atom": 5.2, "centre_eV": -3.66, "lower_mark_eV": -5.2, "upper_mark_eV": -2.6}, "Br 4p": {"electrons_per_atom": 5.4, "centre_eV": -4.98, "lower_mark_eV": -6.0, "upper_mark_eV": -3.6}}, "shares_within_0.3_eV_of_the_valence_band_top_percent": {"Y 4d": 80, "Br 4p": 4, "At 6p": 3, "the rest": 13}, "shares_within_0.3_eV_of_the_conduction_band_bottom_percent": {"Y 4d": 85, "Br 4p": 4, "At 6p": 2, "the rest": 9}, "shares_of_the_highest_filled_state_percent": {"Y 4d": 82, "Br 4p": 10, "At 6p": 2, "the rest": 5}, "shares_of_the_lowest_empty_state_percent": {"Y 4d": 84, "Br 4p": 5, "At 6p": 3, "the rest": 8}}, "ground_state": {"method": "r²SCAN+rVV10", "program": "our DFT code", "energy_above_hull_meV_per_atom": 21, "magnetic_order": "none"}, "notes_on_the_results": {"notes": ["The remaining notes are on the crystal's structure and ground state.", "At its size, the gap in r²SCAN+rVV10 is typically 20 to 40% too narrow, by our tests, and can be under half the real one."]}, "run_times": {"this_property": ["Our DFT code, r²SCAN+rVV10 single point with density of states (10 atoms, 8×8×8 k-mesh, 15×15×15 k-mesh for the density of states): 1.8 min on 16 vCPUs (Intel Xeon)."]}}